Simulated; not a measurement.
{"reaction": "Rh(C2H4)2(acac) + Si2H6 → Rh(C2H4)2(SiH3)2(acac)", "what": "Oxidative addition in the gas: the metal inserts into the Si–SiH3 bond of Si2H6.", "abbreviations": {"acac": "acetylacetonate, C5H7O2"}, "about": "One reaction of two uncharged molecules in the gas. The first is a precursor for atomic layer or chemical vapour deposition, a fragment of one or the product of its earlier exchanges, and the other a co-reactant, etchant, by-product or radical that it may meet. Such reactions run where doses overlap, and are only analogues of those on a surface. The reaction was listed by rule, so the same pair may react faster in another way, and its molecules may never have been made. Each is taken as a monomer, though some, such as BH3 and many of Al's, dimerise. Formulas show which atoms are joined, and no multiple bonds.", "method": {"program": "PySCF 2.15.1, in Gaussian basis sets with density fitting. Elements beyond Kr have scalar-relativistic core potentials, and lighter ones no relativity.", "search": "The learned potential OrbMol-v2 searched each molecule's shapes, conformers and spins. It sought the path from random guesses with the bonds half made, and by drawing the free molecules together, and followed each saddle down on both sides. Isomers of one complex are taken to interconvert freely.", "structures": "The lowest few forms of each molecule and the lowest path's saddles were relaxed in ωB97X-D3(BJ), in def2-TZVP with def2-SVP on C and H. So were that path's intermediates, and the reactants' complex and the deepest one where the potential binds them by over 34 kJ/mol, in one whole spin. That functional also gave the harmonic vibrations (by finite differences), the dipoles, the Mayer bond orders and the Hirshfeld charges, whose free atoms are spherical, spin-restricted Hartree–Fock ones.", "energies": "Single points on those structures in def2-TZVPD, with no counterpoise correction. ωB97M-V is the main method, and each molecule has the spin that is lowest in it. Open shells are unrestricted, and so is a singlet saddle, pair's complex or molecule with a partly filled d shell, where ωB97X-D3(BJ) finds that lower. Those states were tested for stability only in that functional, from which the others start. The d⁰ molecules of Cr, Ru and Os were tested too, unless a doubt says otherwise, but are taken as open shells only where all four functionals prefer that by 8 kJ/mol or more, since exact exchange favours it. Other singlet molecules are restricted and untested. r²SCAN has no exact exchange, and usually puts barriers too low. Spin–orbit coupling is left out, but for the levels of free O, OH and halogen atoms, which are from separate first-order PBE0 runs in our DFT code.", "thermal_terms": "Ideal gases at 1 bar, of rigid rotors with unscaled harmonic vibrations, each in one conformer. The entropy of modes under about 100 cm⁻¹ is damped by Grimme's formula. All the methods share these terms.", "rates": "Transition-state theory from the free reactants over each saddle, with Eckart's tunnelling. That is in series with their meeting, as hard spheres 5 Å across, and with the products' parting, by detailed balance with such a meeting (or for a single product, with its falling apart at kT/h). They're forward rates, in the limit of high pressure, with any complex in a steady state. An error of 10 kJ/mol changes one eightfold at 300 °C. The shared entropies' error can be tenfold too, and isn't in the spread."}, "known_errors": ["Against measurements on small molecules, ωB97M-V missed three of our five marks. Its reaction enthalpies are off by 7 kJ/mol on average (8%) in 27 cases with no transition metal, which passed, and by 20 (24%) in 14 with one, which missed. Its 16 rates of abstraction are off threefold on average, which passed. Its 12 other rates are off twentyfold, and their changes between like cases by 106%, which missed. The worst are its only two of transition metals: Ti(NMe2)4 with NH3 is ten million times too slow, for no known reason, and Fe(CO)4 with H2, which changes spin, 20,000 times too fast. Its 20 activation energies are off by 7 kJ/mol (42%), which missed. In that order CCSD(T), which lacks that Ti case, is off by 6%, 16%, elevenfold, eightfold and 21%. Four more cases have no calculated rate. Nearly all the rates are of silanes and germanes, and none is of Mo, W, Ru, Rh or Ir, nor of an exchange between centres, a silylation, an addition to an oxo or a transfer of O.", "In 47 random cases with a rate, most of them small, a separate search from other random starts gave one over ten times higher in 1 (2%), by 300,000 times, and over ten times lower in 2.", "DFT refines only the potential's lowest saddle for a stage, unless that fails. "], "molecules": {"Rh(C2H4)2(acac)": {"spin": "singlet", "charges_e": ["Rh +0.36"], "dipole_D": 1.29, "symmetry_number": 2}, "Si2H6": {"spin": "singlet", "reacting_bonds": ["Si–Si 2.33 Å, order 0.95"], "charges_e": ["Si +0.20"], "dipole_D": 0.0, "symmetry_number": 6}, "Rh(C2H4)2(SiH3)2(acac)": {"spin": "singlet", "reacting_bonds": ["Rh–Si 2.31 Å, order 0.91"], "charges_e": ["Rh +0.31"], "dipole_D": 3.02, "symmetry_number": 2}}, "the_parted_bond_in_the_product": "Si–Si 3.06 Å, order 0.09", "reaction_enthalpy_at_298_K_kJ_mol": {"ωB97M-V": -59.7, "PW6B95-D3(BJ)": -50.7, "PBE0-D3(BJ)": -47.4, "r²SCAN-D4": -57.8, "range": "12.3 kJ/mol, 23% of their mean size", "signs": "agree"}, "of_which_zero_point_kJ_mol": 11.4, "reaction_entropy_at_298_K_J_mol_K": -178.4, "ωB97M-V_reaction_free_energy_at_1_bar_kJ_mol": {"100 °C": 7.2, "200 °C": 25.2, "300 °C": 43.1, "400 °C": 60.8}, "paths": [{"whole_spin": "singlet", "tries": 224, "path": "The lowest found. A lower one may exist.", "stages": [{"imaginary_mode_cm-1": "152i", "enthalpy_over_the_free_reactants_at_298_K_kJ_mol": {"ωB97M-V": 50.1, "PW6B95-D3(BJ)": 43.2, "PBE0-D3(BJ)": 49.5, "r²SCAN-D4": 48.3, "range": "6.9 kJ/mol, 14% of their mean size", "signs": "agree"}, "of_which_zero_point_kJ_mol": 8.7, "entropy_at_298_K_J_mol_K": -176.8, "parting": ["Si–Si 2.41 Å, order 0.82"], "forming": ["Rh–Si 2.70 Å, order 0.32", "Rh–Si 2.87 Å, order 0.21"], "charge_on_the_first_reactants_atoms_e": 0.14, "structure_Å": "Rh 0.00 0.00 0.00; C 0.58 -1.84 -0.82; H 1.66 -1.94 -0.70; H 0.21 -2.06 -1.82; C -0.25 -2.04 0.32; H -1.28 -2.39 0.19; H 0.20 -2.29 1.28; C -1.43 0.10 -1.65; H -1.37 -0.81 -2.25; H -1.28 1.03 -2.20; C -2.10 0.11 -0.43; H -2.59 -0.78 -0.05; H -2.42 1.06 0.02; C -0.67 2.82 3.39; H -1.67 2.45 3.65; H -0.11 3.03 4.31; H -0.80 3.75 2.82; C 0.02 1.80 2.51; O -0.63 1.45 1.48; C 1.31 1.35 2.87; H 1.75 1.76 3.77; C 2.05 0.38 2.17; C 3.40 -0.03 2.70; H 4.16 0.18 1.93; H 3.41 -1.12 2.87; H 3.67 0.49 3.63; O 1.70 -0.23 1.11; Si 1.78 0.92 -1.81; H 1.16 0.35 -3.04; H 2.70 -0.03 -1.17; H 2.70 1.99 -2.31; Si 0.48 2.70 -0.85; H 1.23 3.32 0.26; H -0.98 2.77 -0.61; H 0.68 3.55 -2.07"}]}], "rates": {"°C": [100, 200, 300, 400], "log10_rate_constant_cm3_per_molecule_and_s": {"ωB97M-V": [-22.7, -21.0, -19.9, -19.1], "PW6B95-D3(BJ)": [-21.7, -20.3, -19.3, -18.6], "PBE0-D3(BJ)": [-22.6, -21.0, -19.9, -19.1], "r²SCAN-D4": [-22.4, -20.8, -19.8, -19.0], "range": [1.0, 0.7, 0.6, 0.5]}, "ωB97M-V_log10_chance_per_collision": [-13.2, -11.6, -10.5, -9.8], "ωB97M-V_limited_at_300_°C_by": "a saddle", "ωB97M-V_tunnelling_factor_at_the_highest_saddle": [1.0, 1.0, 1.0, 1.0]}, "doubts": ["A single product has to lose its energy in collisions, so at a reactor's low pressure the rate can be far lower, or the product may fall apart in another way."], "run_times": ["search over shapes, conformers and spins, with the learned potential OrbMol-v2, 2 runs (27 to 35 atoms): 146 to 197 s each on 16 vCPUs (AMD EPYC, Intel Xeon).", "ωB97X-D3(BJ) relaxations and vibrations, and single points in four functionals, in PySCF, 2 runs (27 to 35 atoms): 2,553 to 7,398 s each on 16 vCPUs (AMD EPYC, Intel Xeon).", "search over shapes, conformers and spins, with the learned potential OrbMol-v2 (8 atoms): 16 s on 4 vCPUs (Intel Xeon).", "ωB97X-D3(BJ) relaxations and vibrations, and single points in four functionals, in PySCF (8 atoms): 60 s on 4 vCPUs (AMD EPYC).", "search for a reaction's path, with the learned potential OrbMol-v2, 2 runs (35 atoms): 1,277 to 1,942 s each on 16 vCPUs (AMD EPYC, Intel Xeon).", "ωB97X-D3(BJ) saddle search and vibrations, and single points in four functionals, in PySCF (35 atoms): 7,201 s on 16 vCPUs (Intel Xeon)."]}